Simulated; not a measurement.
{"formula": "Zn16Al13", "space_group": "I-43m", "property": "relaxed structure and formation energy", "method": {"name": "r²SCAN", "program": "dft", "known_error": "On alloys and other crystals with few anions or none in our tests, it missed measured formation enthalpies by 0.05 eV per atom and volumes by 1.5% on average. Its competing phases and elements may have used any of our builds. Put on one zero, their energies agreed within 0.13 meV per atom in nine of ten, but about one magnetic run in fifty ended in another state."}, "notes": ["A learned potential took the relaxation's first steps, and DFT finished it. No distortion of lower symmetry was looked for, except any that an order of spins or orbitals brings, so the crystal may be unstable against one.", "The hull is built from a list of measured and predicted phases of these elements, in the same method. Most of those were relaxed by a learned potential and then loosely by DFT, which in a few left the potential's cell as it was.", "The states at the Fermi level are averaged over about 0.1 eV.", "A label such as Zn1 counts that element's sites, in the structure's order.", "The formation energy is relative to hcp Zn and fcc Al."], "values": {"formation_energy_eV_per_atom": 0.103, "energy_above_hull_meV_per_atom": 103, "cohesive_energy_eV_per_atom": 2.32, "band_gap_eV": 0.0, "states_at_fermi_level_per_eV_per_atom": 0.26, "unenhanced_sommerfeld_coefficient_mJ_per_K2_per_mol_of_atoms": 0.6, "density_g_per_cm3": 5.06, "volume_Å3_per_atom": 15.81, "magnetic_order": "none", "dimensions_of_bonding": 3, "is_polar": false, "nearest_neighbours_Å": {"Zn–Al": 2.63}, "neighbours": {"Zn1": "7 Al (1 at 2.73 and 6 at 2.89 Å) and 3 Zn at 2.76 Å", "Zn2": "5 Al (1 at 2.63, 2 at 2.70 and 2 at 2.74 Å) and 7 Zn (1 at 2.76, 2 at 2.88 and 4 at 3.00 Å)", "Al1": "4 Zn at 2.73 Å and 12 Al at 3.13 Å", "Al2": "7 Zn at 2.63 to 2.89 Å and 4 Al (2 at 2.66, 1 at 2.68 and 1 at 3.13 Å)"}, "lowest_mixture_of_other_formulas": [{"formula": "Zn", "share_of_atoms": 0.552}, {"formula": "Al", "share_of_atoms": 0.448}], "energy_above_that_mixture_meV_per_atom": 103}, "structure": {"cell": {"a": 9.716}, "sites": [["Zn", "8c", 0.1622, 0.1622, 0.1622], ["Zn", "24g", 0.1368, 0.1368, 0.4436], ["Al", "2a", 0, 0, 0], ["Al", "24g", 0.0976, 0.0976, 0.709]], "relaxed_in": "r²SCAN", "before_relaxation": {"source": "a guess, made by putting other elements into another crystal's structure, and relaxing or resizing it with learned potentials", "space_group": "I-43m", "cell": {"a": 9.73}, "sites": [["Zn", "8c", 0.1627, 0.1627, 0.1627], ["Zn", "24g", 0.1368, 0.1368, 0.4453], ["Al", "2a", 0, 0, 0], ["Al", "24g", 0.0967, 0.0967, 0.7088]]}}, "notes_on_the_results": {"notes": ["Another structure of this formula, one built by analogy with a form of Mg₁₆Al₁₃, in space group R3m, lies 3 meV per atom above the crystal, which counts as a tie, and has nearly the same volume.", "The relaxed crystal is itself among the listed phases, one built by analogy with a form of Mg₁₆Al₁₃.", "No lower state came from starting with parallel spins."]}, "run_times": {"relaxation_and_ground_state": ["The learned potential PET-MAD, first guess at the structure, which DFT may not use (29 atoms): 13 s on 4 vCPUs (AMD EPYC).", "r²SCAN single point, 2 runs (29 atoms): 16 s (5×5×5 k-mesh, light settings) and 32 s (3×3×3 k-mesh, spin-polarised) on 4 vCPUs (Intel Xeon).", "r²SCAN single point, 3 runs (29 atoms): from 10 s to 18 s (both of those: 5×5×5 k-mesh, spin-polarised, light settings) on 16 vCPUs (Intel Xeon), summing to 40 s.", "r²SCAN relaxation (29 atoms, 5×5×5 k-mesh, 4 steps): 17 s on 16 vCPUs (Intel Xeon).", "r²SCAN single point with band energies (29 atoms, 5×5×5 k-mesh, bands at 29 k-points): 19 s on 16 vCPUs (Intel Xeon).", "Together these used 24 vCPU-minutes."]}}